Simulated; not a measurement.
{"reaction": "SiH2FN(CH3)2 + HF → SiHF2N(CH3)2 + H2", "what": "Protolysis in the gas: the F of HF takes the place of H on Si, and that leaves with its H.", "about": "One reaction of two uncharged molecules in the gas. The first is a precursor for atomic layer or chemical vapour deposition, a fragment of one or the product of its earlier exchanges, and the other a co-reactant, etchant, by-product or radical that it may meet. Such reactions run where doses overlap, and are only analogues of those on a surface. The reaction was listed by rule, so the same pair may react faster in another way, and its molecules may never have been made. Each is taken as a monomer, though some, such as BH3 and many of Al's, dimerise. Formulas show which atoms are joined, and no multiple bonds.", "method": {"program": "PySCF 2.15.1, in Gaussian basis sets with density fitting. Elements beyond Kr have scalar-relativistic core potentials, and lighter ones no relativity.", "search": "The learned potential OrbMol-v2 searched each molecule's shapes, conformers and spins. It sought the path from random guesses with the bonds half made, and by drawing the free molecules together, and followed each saddle down on both sides. Isomers of one complex are taken to interconvert freely.", "structures": "The lowest few forms of each molecule and the lowest path's saddles were relaxed in ωB97X-D3(BJ), in def2-TZVP with def2-SVP on C and H. So were that path's intermediates, and the reactants' complex and the deepest one where the potential binds them by over 34 kJ/mol, in one whole spin. That functional also gave the harmonic vibrations (by finite differences), the dipoles, the Mayer bond orders and the Hirshfeld charges, whose free atoms are spherical, spin-restricted Hartree–Fock ones.", "energies": "Single points on those structures in def2-TZVPD, with no counterpoise correction. ωB97M-V is the main method, and each molecule has the spin that is lowest in it. Open shells are unrestricted, and so is a singlet saddle, pair's complex or molecule with a partly filled d shell, where ωB97X-D3(BJ) finds that lower. Those states were tested for stability only in that functional, from which the others start. The d⁰ molecules of Cr, Ru and Os were tested too, unless a doubt says otherwise, but are taken as open shells only where all four functionals prefer that by 8 kJ/mol or more, since exact exchange favours it. Other singlet molecules are restricted and untested. r²SCAN has no exact exchange, and usually puts barriers too low. Spin–orbit coupling is left out, but for the levels of free O, OH and halogen atoms, which are from separate first-order PBE0 runs in our DFT code.", "CCSD(T)": "On restricted Hartree–Fock orbitals with a frozen core, in def2-TZVPP, plus MP2's change on going to def2-QZVPP. It isn't extrapolated to a complete basis. Transition metals' outer s and p shells, and the d shells of Ga to Br and In to I, are correlated in these valence bases with no counterpoise correction, which overbinds their saddles and complexes (by up to 26 kJ/mol, or 39%, in a few tests in MP2).", "thermal_terms": "Ideal gases at 1 bar, of rigid rotors with unscaled harmonic vibrations, each in one conformer. The entropy of modes under about 100 cm⁻¹ is damped by Grimme's formula. All the methods share these terms.", "rates": "Transition-state theory from the free reactants over each saddle, with Eckart's tunnelling. That is in series with their meeting, as hard spheres 5 Å across, and with the products' parting, by detailed balance with such a meeting (or for a single product, with its falling apart at kT/h). They're forward rates, in the limit of high pressure, with any complex in a steady state. An error of 10 kJ/mol changes one eightfold at 300 °C. The shared entropies' error can be tenfold too, and isn't in the spread."}, "known_errors": ["Against measurements on small molecules, ωB97M-V missed three of our five marks. Its reaction enthalpies are off by 7 kJ/mol on average (8%) in 27 cases with no transition metal, which passed, and by 20 (24%) in 14 with one, which missed. Its 16 rates of abstraction are off threefold on average, which passed. Its 12 other rates are off twentyfold, and their changes between like cases by 106%, which missed. The worst are its only two of transition metals: Ti(NMe2)4 with NH3 is ten million times too slow, for no known reason, and Fe(CO)4 with H2, which changes spin, 20,000 times too fast. Its 20 activation energies are off by 7 kJ/mol (42%), which missed. In that order CCSD(T), which lacks that Ti case, is off by 6%, 16%, elevenfold, eightfold and 21%. Four more cases have no calculated rate. Nearly all the rates are of silanes and germanes, and none is of Mo, W, Ru, Rh or Ir, nor of an exchange between centres, a silylation, an addition to an oxo or a transfer of O.", "In 47 random cases with a rate, most of them small, a separate search from other random starts gave one over ten times higher in 1 (2%), by 300,000 times, and over ten times lower in 2.", "DFT refines only the potential's lowest saddle for a stage, unless that fails. "], "molecules": {"SiH2FN(CH3)2": {"spin": "singlet", "reacting_bonds": ["Si–H 1.48 Å, order 0.95"], "charges_e": ["Si +0.43"], "dipole_D": 2.1, "symmetry_number": 1}, "HF": {"spin": "singlet", "reacting_bonds": ["H–F 0.93 Å, order 0.97"], "dipole_D": 1.9, "symmetry_number": 1}, "SiHF2N(CH3)2": {"spin": "singlet", "reacting_bonds": ["Si–F 1.60 Å, order 1.12"], "charges_e": ["Si +0.52"], "dipole_D": 2.66, "symmetry_number": 1}, "H2": {"spin": "singlet", "reacting_bonds": ["H–H 0.76 Å, order 1.00"], "dipole_D": 0.0, "symmetry_number": 2}}, "reaction_enthalpy_at_298_K_kJ_mol": {"ωB97M-V": -145.9, "PW6B95-D3(BJ)": -145.7, "PBE0-D3(BJ)": -137.1, "r²SCAN-D4": -153.9, "CCSD(T)": -145.5, "range": "16.8 kJ/mol, 12% of their mean size", "signs": "agree"}, "of_which_zero_point_kJ_mol": -11.8, "reaction_entropy_at_298_K_J_mol_K": -18.0, "ωB97M-V_reaction_free_energy_at_1_bar_kJ_mol": {"100 °C": -139.2, "200 °C": -137.5, "300 °C": -136.1, "400 °C": -134.7}, "paths": [{"whole_spin": "singlet", "tries": 176, "path": "The lowest found. A lower one may exist.", "stages": [{"saddle_between": "the reactants' complex and the products' complex, by descents on the potential, whose saddle is like this one", "imaginary_mode_cm-1": "958i", "enthalpy_over_the_free_reactants_at_298_K_kJ_mol": {"ωB97M-V": 96.1, "PW6B95-D3(BJ)": 94.7, "PBE0-D3(BJ)": 92.2, "r²SCAN-D4": 77.7, "CCSD(T)": 110.1, "range": "32.4 kJ/mol, 34% of their mean size", "signs": "agree"}, "of_which_zero_point_kJ_mol": 1.4, "entropy_at_298_K_J_mol_K": -143.5, "parting": ["Si–H 1.69 Å, order 0.49", "H–F 1.20 Å, order 0.36"], "forming": ["Si–F 1.98 Å, order 0.49", "H–H 0.98 Å, order 0.45"], "other_bonds_between_the_two": ["Si–H 1.79 Å, order 0.19"], "charge_on_the_first_reactants_atoms_e": 0.08, "structure_Å": "C 0.00 0.00 0.00; H 0.74 0.10 -0.81; H -0.11 -1.08 0.23; H 0.40 0.50 0.90; N -1.28 0.59 -0.38; C -2.26 0.52 0.70; H -3.21 0.97 0.39; H -1.90 1.07 1.59; H -2.45 -0.52 0.99; Si -1.60 1.29 -1.87; H -0.85 2.43 -2.42; H -2.35 0.36 -3.07; F -3.07 1.94 -1.67; F -0.28 0.14 -2.81; H -1.42 0.07 -3.17"}], "lowest_complexes_found": [{"what": "the reactants' complex", "enthalpy_over_the_free_reactants_at_298_K_kJ_mol": {"ωB97M-V": -30.3, "PW6B95-D3(BJ)": -26.3, "PBE0-D3(BJ)": -33.1, "r²SCAN-D4": -36.0, "range": "9.7 kJ/mol, 31% of their mean size", "signs": "agree"}, "entropy_at_298_K_J_mol_K": -126.7, "parting": ["Si–H 1.48 Å, order 0.95", "H–F 0.96 Å, order 0.89"], "forming": ["Si–F 3.46 Å, order 0.03", "H–H 2.97 Å, order 0.00"], "charge_on_the_first_reactants_atoms_e": 0.15}]}], "rates": {"°C": [100, 200, 300, 400], "log10_rate_constant_cm3_per_molecule_and_s": {"ωB97M-V": [-27.1, -24.2, -22.2, -20.9], "PW6B95-D3(BJ)": [-26.9, -24.0, -22.1, -20.8], "PBE0-D3(BJ)": [-26.5, -23.8, -21.9, -20.6], "r²SCAN-D4": [-24.5, -22.2, -20.6, -19.4], "CCSD(T)": [-29.0, -25.7, -23.5, -21.9], "range": [4.5, 3.5, 2.9, 2.5]}, "ωB97M-V_log10_chance_per_collision": [-17.8, -15.0, -13.1, -11.7], "ωB97M-V_limited_at_300_°C_by": "a saddle", "ωB97M-V_tunnelling_factor_at_the_highest_saddle": [1.9, 1.5, 1.3, 1.2]}, "run_times": ["search over shapes, conformers and spins, with the learned potential OrbMol-v2, 4 runs (2 to 13 atoms): 12 to 30 s each on 4 vCPUs (AMD EPYC, Intel Xeon).", "ωB97X-D3(BJ) relaxations and vibrations, and single points in four functionals, in PySCF, 2 runs (13 atoms): 208 to 333 s each on 8 vCPUs (AMD EPYC, Intel Xeon).", "ωB97X-D3(BJ) relaxations and vibrations, and single points in four functionals, in PySCF, 2 runs (2 atoms): 8 to 10 s each on 4 vCPUs (AMD EPYC).", "search for a reaction's path, with the learned potential OrbMol-v2, 2 runs (15 atoms): 434 to 512 s each on 16 vCPUs (AMD EPYC).", "ωB97X-D3(BJ) saddle search and vibrations, and single points in four functionals, in PySCF (15 atoms): 569 s on 8 vCPUs (AMD EPYC).", "ωB97X-D3(BJ) relaxation of a complex, its vibrations, and single points in four functionals, in PySCF (15 atoms): 400 s on 8 vCPUs (AMD EPYC).", "CCSD(T) in a triple-zeta basis, and MP2 in that and a quadruple-zeta one, in PySCF, 2 runs (13 to 15 atoms): 878 to 1,663 s each on 16 vCPUs (Intel Xeon).", "CCSD(T) in a triple-zeta basis, and MP2 in that and a quadruple-zeta one, in PySCF (13 atoms): 711 s on 8 vCPUs (AMD EPYC).", "CCSD(T) in a triple-zeta basis, and MP2 in that and a quadruple-zeta one, in PySCF, 2 runs (2 atoms): 4 s each on 4 vCPUs (AMD EPYC)."]}